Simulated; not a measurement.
{"series": "Adsorption of SiH4 on fluorinated SiO₂, beyond DFT", "what_changes": "its form and face", "about": "These values are gathered from the members' own records, and the series may have further members that aren't given here. A pair of members is compared in the methods that have both. The methods disagree on it if two put it in opposite orders, each by more than any stated margin, and it's otherwise too close to tell if one is within that margin. Signs are counted likewise. A percentage is null where the mean size is within the margin. Agreement between methods doesn't show that they're right.", "quantities": [{"quantity": "adsorption energy, in eV", "methods_and_checks": ["Plane-wave PAW DFT, with one adsorbate in a periodic slab's cell. A learned potential proposed the poses, r²SCAN+rVV10 relaxed the best, and the other functionals took its lowest structure, which they relaxed again on metals and left as it was elsewhere, so another form may be lower in them. Each value is for the lowest structure found in which the adsorbate stays whole, counted from the clean slab and the free adsorbate, and is negative for binding. A member that reacted in every start, or in effect in its lowest structure, is missing. Reactions weren't searched for and no barrier was calculated, so a member with no remark on a lower product may be only metastable too. Members can also differ in their cell, as each one's coverage shows, and unlike surfaces in their slab's thickness and in how fully they're ended. The methods beyond DFT are single points on r²SCAN+rVV10's structures. The RPA takes the whole slab and PBEsol's orbitals, and rSE adds renormalised single excitations. A CCSD(T)-corrected value is RPA+rSE's on the slab, or failing that r²SCAN+rVV10's, plus CCSD(T)'s difference from it on a capped cluster."], "members": [{"member": "α-quartz SiO₂(0001) with 9.7 F per nm²", "note": "0.7 per nm²; no bond to the surface; in r²SCAN+rVV10 its class is unchecked against measurements; in CCSD(T) its class is unchecked against measurements", "CCSD(T)-corrected": -0.14, "RPA+rSE": -0.15, "RPA": -0.1, "r²SCAN+rVV10": -0.17, "rev-vdW-DF2": -0.14, "RPBE-D3": -0.14, "HSE06-D3": -0.19, "ωB97M-V": -0.18}, {"member": "α-cristobalite SiO₂(101) with 4.9 F per nm²", "note": "0.6 per nm²; no bond to the surface; in r²SCAN+rVV10 its class is unchecked against measurements; in CCSD(T) its class is unchecked against measurements", "CCSD(T)-corrected": -0.16, "RPA+rSE": -0.18, "RPA": -0.12, "r²SCAN+rVV10": -0.2, "rev-vdW-DF2": -0.18, "RPBE-D3": -0.19, "HSE06-D3": -0.24, "ωB97M-V": -0.22}, {"member": "amorphous SiO₂ with 4.1 F per nm²", "note": "0.7 per nm²; no bond to the surface, reaching below the outermost atoms; counted from a metastable form of the clean slab; in r²SCAN+rVV10 its class is unchecked against measurements; in CCSD(T) its class is unchecked against measurements", "CCSD(T)-corrected": -0.23, "RPA+rSE": -0.25, "RPA": -0.18, "r²SCAN+rVV10": -0.27, "rev-vdW-DF2": -0.26, "RPBE-D3": -0.26, "HSE06-D3": -0.37, "ωB97M-V": -0.31}], "agreement": {"margin": 0.05, "all methods": {"on_each_member's_sign": {"agree": 3, "disagree": 0}, "on_each_pair's_order": {"agree": 2, "disagree": 0, "too_close_to_tell": 1}}, "RPA+rSE against CCSD(T)-corrected": {"on_each_member's_sign": {"agree": 3, "disagree": 0}, "on_each_pair's_order": {"agree": 2, "disagree": 0, "too_close_to_tell": 1}, "mean_difference": -0.0167, "mean_absolute_difference_as_percent_of_the_mean_size": 9.4, "mean_absolute_difference_in_changes_between_members_as_percent_of_their_mean_size": 11.1}, "RPA against CCSD(T)-corrected": {"on_each_member's_sign": {"agree": 3, "disagree": 0}, "on_each_pair's_order": {"agree": 2, "disagree": 0, "too_close_to_tell": 1}, "mean_difference": 0.0433, "mean_absolute_difference_as_percent_of_the_mean_size": 24.5, "mean_absolute_difference_in_changes_between_members_as_percent_of_their_mean_size": 11.1}, "r²SCAN+rVV10 against CCSD(T)-corrected": {"on_each_member's_sign": {"agree": 3, "disagree": 0}, "on_each_pair's_order": {"agree": 2, "disagree": 0, "too_close_to_tell": 1}, "mean_difference": -0.0367, "mean_absolute_difference_as_percent_of_the_mean_size": 20.8, "mean_absolute_difference_in_changes_between_members_as_percent_of_their_mean_size": 11.1}, "rev-vdW-DF2 against CCSD(T)-corrected": {"on_each_member's_sign": {"agree": 3, "disagree": 0}, "on_each_pair's_order": {"agree": 2, "disagree": 0, "too_close_to_tell": 1}, "mean_difference": -0.0167, "mean_absolute_difference_as_percent_of_the_mean_size": 9.4, "mean_absolute_difference_in_changes_between_members_as_percent_of_their_mean_size": 33.3}, "RPBE-D3 against CCSD(T)-corrected": {"on_each_member's_sign": {"agree": 3, "disagree": 0}, "on_each_pair's_order": {"agree": 2, "disagree": 0, "too_close_to_tell": 1}, "mean_difference": -0.02, "mean_absolute_difference_as_percent_of_the_mean_size": 11.3, "mean_absolute_difference_in_changes_between_members_as_percent_of_their_mean_size": 33.3}, "HSE06-D3 against CCSD(T)-corrected": {"on_each_member's_sign": {"agree": 3, "disagree": 0}, "on_each_pair's_order": {"agree": 2, "disagree": 0, "too_close_to_tell": 1}, "mean_difference": -0.09, "mean_absolute_difference_as_percent_of_the_mean_size": 50.9, "mean_absolute_difference_in_changes_between_members_as_percent_of_their_mean_size": 100.0}, "ωB97M-V against CCSD(T)-corrected": {"on_each_member's_sign": {"agree": 3, "disagree": 0}, "on_each_pair's_order": {"agree": 2, "disagree": 0, "too_close_to_tell": 1}, "mean_difference": -0.06, "mean_absolute_difference_as_percent_of_the_mean_size": 34.0, "mean_absolute_difference_in_changes_between_members_as_percent_of_their_mean_size": 44.4}}}]}